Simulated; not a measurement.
{"material": "a (111) superlattice of perovskite CaTiO₃ and CaHfO₃, with 3 and 1 planes of cations in turn, stress-free", "wanted": "its energy against competing phases", "series": ["a (111) superlattice of perovskite CaTiO₃ and another oxide, with 3 and 1 planes of cations in turn, stress-free: that oxide changes", "a (111) superlattice of perovskite CaTiO₃ and CaHfO₃, stress-free: the number of planes of each changes"], "method": "Plane-wave PAW DFT in VASP 6.6.1 (a patched build, r10), at 0 K and without spin, in a neutral periodic cell, Ca₈Ti₆Hf₂O₂₄. It has a cutoff of 600 eV, mostly the GW potentials, a correction for Pulay stress, and 8 k-points, moved a quarter of a step off Γ. The learned potential PET-MAD searched for distortions from 34 shaken starts, and PBEsol relaxed its lowest 3 minima and went on from the lowest. Each functional relaxed the atoms and the lattice itself, and went on downhill wherever a vibration at Γ was unstable, alone or with a strain, whose stiffness was taken from the learned potential. So only distortions with this cell's period were tried. Each other phase has its own search and relaxations, in a cell and on a k-mesh of its own. HSE06's energies are for the r²SCAN+rVV10 structures, as PBEsol's on a fine k-mesh plus the hybrid's change from it on a coarse one.", "definitions": "A formula unit is that of the undoped host, CaTiO₃, with its share of any added or missing atoms. Energies have no zero-point or thermal part, and no surfaces. A cell's framework is the bonds of the cations on Ti's sites, up to 1.3 times each one's mean length. The cell counts as its phase while it keeps most of the ideal framework's bonds, gains few others, and keeps roughly its shape, so it may be tilted, distorted, or rebuilt around a dopant. Coordinations are Hoppe's effective ones. Other compounds of these elements, which weren't tried, may lie lower.", "known_errors": ["These energies have no check against measurements for such oxides.", "No superlattice has a check against measurements.", "In four cases, finer k-meshes moved these energies by up to 1.5 meV per formula unit (6% of that difference), and HSE06's by up to 4 meV (1% of that one).", "The learned potential slightly favours polar forms. Of the first 135 cells that were searched again from another seed, two ended lower, by 1 and 4 meV per formula unit. "], "a_formula_unit_could_split_into": {"perovskite CaTiO₃": 0.75, "perovskite CaHfO₃": 0.25}, "its energy over the compounds into which it could split, in meV per formula unit": {"r²SCAN+rVV10": 48.3, "PBEsol": 47.2, "LDA": 49.2, "HSE06": 50.2, "methods_agree_on_the_sign": "yes"}, "each_phase_in_r²SCAN+rVV10": {"perovskite": {"space_group": "P2_1/c", "a_b_c_A": [3.858, 3.858, 3.845], "volume_per_formula_unit_A3": 57.2, "mean_bond_A_and_coordination": {"Ca": [2.454, 7.3], "Ti": [1.961, 6.0], "Hf": [2.059, 6.0]}, "framework's_bonds": {"ideal": 48, "lost": 0, "new": 0}, "largest_shift_from_an_ideal_site_A": 0.55, "HSE06_gap_eV": 4.25}, "perovskite CaTiO₃": {"space_group": "Pnma", "a_b_c_A": [3.813, 3.813, 3.802], "volume_per_formula_unit_A3": 55.25, "mean_bond_A_and_coordination": {"Ca": [2.462, 7.7], "Ti": [1.953, 6.0]}, "framework's_bonds": {"ideal": 24, "lost": 0, "new": 0}, "largest_shift_from_an_ideal_site_A": 0.44, "HSE06_gap_eV": 3.97}, "perovskite CaHfO₃": {"space_group": "Pnma", "a_b_c_A": [3.98, 3.98, 3.971], "volume_per_formula_unit_A3": 62.87, "mean_bond_A_and_coordination": {"Ca": [2.443, 6.4], "Hf": [2.079, 6.0]}, "framework's_bonds": {"ideal": 24, "lost": 0, "new": 0}, "largest_shift_from_an_ideal_site_A": 0.62, "HSE06_gap_eV": 6.17}}, "run_times": ["a search with the learned potential PET-MAD, 3 runs (20 to 40 atoms): 56 to 213 s each on 16 vCPUs (AMD EPYC, Intel Xeon).", "PBEsol relaxation in VASP, 4 runs (40 atoms): 227 to 571 s each on 32 vCPUs (AMD EPYC, Intel Xeon).", "PBEsol forces on displaced atoms in VASP, 4 runs (40 atoms): 1,190 to 2,490 s each on 32 vCPUs (AMD EPYC, Intel Xeon).", "r²SCAN+rVV10 relaxation in VASP (40 atoms): 1,109 s on 32 vCPUs (AMD EPYC).", "PBEsol permittivity and Born charges by perturbation theory in VASP, 2 runs (40 atoms): 1,095 to 1,628 s each on 32 vCPUs (AMD EPYC).", "r²SCAN+rVV10 forces on displaced atoms in VASP, 4 runs (40 atoms): 748 to 1,286 s each on 32 vCPUs (AMD EPYC, Intel Xeon).", "r²SCAN+rVV10 relaxation under constant forces in VASP (40 atoms): 787 s on 32 vCPUs (AMD EPYC).", "r²SCAN+rVV10 levels on a fine mesh in VASP (40 atoms): 612 s on 32 vCPUs (Intel Xeon).", "PBEsol relaxation under constant forces in VASP (40 atoms): 258 s on 32 vCPUs (Intel Xeon).", "PBEsol levels on a fine mesh in VASP, 2 runs (40 atoms): 355 to 819 s each on 32 vCPUs (AMD EPYC, Intel Xeon).", "LDA relaxation in VASP (40 atoms): 354 s on 32 vCPUs (AMD EPYC).", "LDA forces on displaced atoms in VASP (40 atoms): 1,984 s on 32 vCPUs (AMD EPYC).", "LDA permittivity and Born charges by perturbation theory in VASP (40 atoms): 1,274 s on 32 vCPUs (AMD EPYC).", "LDA relaxation under constant forces in VASP (40 atoms): 364 s on 32 vCPUs (AMD EPYC).", "LDA levels on a fine mesh in VASP (40 atoms): 537 s on 32 vCPUs (Intel Xeon).", "HSE06 single point in VASP, 3 runs (20 to 40 atoms): 391 to 1,306 s each on 32 vCPUs (AMD EPYC).", "dielectric-dependent hybrid single point in VASP (40 atoms): 1,417 s on 32 vCPUs (AMD EPYC).", "PBEsol relaxation in VASP, 4 runs (20 atoms): 103 to 194 s each on 16 vCPUs (AMD EPYC, Intel Xeon).", "PBEsol forces on displaced atoms in VASP, 4 runs (20 atoms): 459 to 638 s each on 16 vCPUs (AMD EPYC, Intel Xeon).", "r²SCAN+rVV10 relaxation in VASP, 2 runs (20 atoms): 630 to 703 s each on 16 vCPUs (AMD EPYC).", "PBEsol permittivity and Born charges by perturbation theory in VASP, 2 runs (20 atoms): 519 to 872 s each on 16 vCPUs (AMD EPYC).", "r²SCAN+rVV10 forces on displaced atoms in VASP, 5 runs (20 atoms): 498 to 1,066 s each on 16 vCPUs (AMD EPYC, Intel Xeon).", "LDA relaxation in VASP, 2 runs (20 atoms): 141 to 231 s each on 16 vCPUs (AMD EPYC).", "LDA forces on displaced atoms in VASP, 4 runs (20 atoms): 151 to 623 s each on 16 vCPUs (AMD EPYC).", "PBEsol levels on a fine mesh in VASP, 2 runs (20 atoms): 107 to 204 s each on 16 vCPUs (AMD EPYC, Intel Xeon)."]}